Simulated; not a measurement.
{"material": "amorphous La₅₆Si₄₄ oxynitride with 27% N", "family": "silicate, aluminate and oxynitride glasses", "design": {"Al": 0, "Mg": 0, "Sr": 0, "La": 56, "Y": 0, "Sc": 0, "Ta": 0, "Ti": 0, "nitrogen": 27}, "nominal_atomic_percent": {"La": 22.26, "Si": 17.49, "O": 43.98, "N": 16.27}, "method": "One small cell of this glass, which a learned potential quenched from the melt. r²SCAN in the DFT code relaxed the atoms without spin, in a cell whose volume the potential had set, and HSE06 was run on the result. A gap lies between a cell's highest filled and lowest empty levels at Γ, so tail and defect states count. The formation energy is from the elements' crystals and O₂ and N₂ molecules, with no correction. The quench is many orders of magnitude faster than any real melt's, and the glass has no hydrogen or pores, so a deposited film may be denser or lighter. This composition may crystallise, unmix or lose nitrogen when it is really melted.", "check_against_measurements": "None of these values has been checked against measurements.", "atoms_in_the_cell": {"La": 17, "N": 13, "O": 34, "Si": 14}, "shows_crystalline_order": false, "formation_energy_ev_per_atom": -2.827, "r2scan_gap_ev": 3.113, "hse06_gap_ev": 4.036, "relaxation": {"converged": true, "steps": 8, "energy_change_ev": -0.178, "largest_force_left_ev_per_angstrom": 0.018}, "structure_from_the_learned_potential": {"cubic_cell_side_angstrom": 10.502, "positions_angstrom": {"La": [[10.296, 4.201, 9.47], [2.016, 4.957, 2.19], [3.803, 0.139, 6.63], [2.4, 3.925, 6.186], [6.366, 3.762, 0.655], [6.114, 3.819, 7.358], [7.265, 9.622, 7.942], [1.971, 7.673, 4.861], [9.731, 5.796, 6.328], [3.065, 0.942, 2.454], [6.596, 9.496, 1.295], [9.477, 1.907, 2.094], [3.359, 9.002, 9.935], [6.43, 1.452, 4.454], [9.201, 9.34, 4.415], [0.487, 0.784, 8.212], [8.882, 6.099, 2.038]], "N": [[6.407, 6.516, 8.017], [6.958, 1.165, 10.221], [8.356, 1.35, 7.658], [7.824, 3.671, 9.208], [2.664, 4.978, 10.127], [9.174, 6.515, 8.927], [9.767, 1.067, 5.332], [5.979, 7.812, 3.38], [4.594, 2.708, 9.639], [5.095, 10.409, 8.607], [4.666, 8.041, 6.101], [7.963, 3.307, 5.603], [7.877, 3.659, 2.681]], "O": [[1.875, 2.655, 8.977], [1.303, 7.353, 9.482], [4.701, 10.111, 4.275], [9.981, 8.077, 0.564], [0.381, 7.689, 2.867], [1.448, 10.081, 4.443], [4.589, 0.33, 0.684], [1.138, 5.493, 4.943], [8.389, 5.73, 4.34], [4.338, 5.297, 6.764], [5.077, 2.625, 2.78], [4.986, 5.306, 2.283], [10.384, 4.601, 1.313], [5.995, 4.423, 4.543], [7.253, 5.95, 0.307], [3.339, 4.07, 3.991], [10.28, 7.9, 5.759], [3.241, 6.967, 3.029], [10.255, 3.26, 7.038], [7.618, 0.382, 2.864], [1.825, 9.498, 1.232], [1.861, 1.575, 6.04], [9.855, 9.215, 8.678], [6.94, 9.472, 5.438], [2.243, 9.929, 8.127], [1.09, 1.996, 3.452], [9.617, 1.842, 10.082], [9.989, 10.077, 2.244], [4.781, 7.791, 1.009], [4.906, 2.173, 6.181], [3.614, 7.03, 8.438], [1.389, 5.499, 7.745], [2.616, 2.795, 1.083], [7.319, 8.327, 9.869]], "Si": [[0.409, 8.862, 1.711], [9.08, 2.292, 6.37], [7.463, 6.739, 9.357], [5.262, 1.104, 9.805], [4.872, 6.779, 7.275], [2.992, 3.261, 10.029], [4.776, 7.04, 2.457], [0.89, 1.083, 4.81], [4.838, 4.101, 3.448], [5.571, 8.709, 4.778], [7.655, 4.267, 4.234], [2.31, 6.112, 8.938], [8.129, 1.998, 9.264], [10.171, 7.817, 9.418]]}}, "structure_relaxed_by_dft": {"cubic_cell_side_angstrom": 10.502, "positions_angstrom": {"La": [[10.318, 4.191, 9.427], [2.067, 4.945, 2.129], [3.816, 0.156, 6.66], [2.394, 3.893, 6.182], [6.306, 3.821, 0.629], [6.11, 3.809, 7.373], [7.289, 9.625, 7.951], [1.934, 7.66, 4.895], [9.701, 5.778, 6.325], [3.074, 0.93, 2.474], [6.604, 9.494, 1.287], [9.441, 1.926, 2.033], [3.386, 8.988, 9.932], [6.458, 1.468, 4.468], [9.159, 9.312, 4.389], [0.484, 0.751, 8.186], [8.931, 6.029, 2.045]], "N": [[6.396, 6.495, 8.036], [6.966, 1.181, 10.248], [8.296, 1.396, 7.661], [7.826, 3.687, 9.257], [2.691, 4.941, 10.093], [9.184, 6.517, 8.934], [9.742, 1.06, 5.354], [5.966, 7.87, 3.375], [4.614, 2.689, 9.596], [5.117, 10.366, 8.646], [4.663, 8.049, 6.098], [8.011, 3.381, 5.631], [7.926, 3.704, 2.694]], "O": [[1.895, 2.634, 8.914], [1.32, 7.314, 9.502], [4.684, 10.134, 4.283], [10.034, 8.029, 0.585], [0.34, 7.724, 2.912], [1.384, 10.049, 4.442], [4.576, 0.357, 0.706], [1.1, 5.47, 4.923], [8.335, 5.807, 4.352], [4.324, 5.296, 6.749], [5.099, 2.664, 2.765], [4.976, 5.33, 2.303], [10.442, 4.518, 1.305], [5.997, 4.427, 4.556], [7.266, 5.981, 0.337], [3.336, 4.081, 3.978], [10.228, 7.893, 5.787], [3.226, 7.008, 3.019], [10.287, 3.231, 7.051], [7.605, 0.391, 2.866], [1.827, 9.503, 1.27], [1.867, 1.557, 5.995], [9.901, 9.21, 8.72], [6.917, 9.508, 5.456], [2.254, 9.934, 8.169], [1.051, 1.958, 3.431], [9.633, 1.848, 10.04], [9.924, 10.063, 2.202], [4.796, 7.772, 1.007], [4.911, 2.176, 6.166], [3.611, 7.038, 8.416], [1.412, 5.489, 7.723], [2.611, 2.747, 1.031], [7.342, 8.327, 9.857]], "Si": [[0.403, 8.871, 1.731], [9.08, 2.302, 6.389], [7.48, 6.733, 9.366], [5.276, 1.094, 9.817], [4.872, 6.775, 7.262], [3.005, 3.221, 9.975], [4.766, 7.068, 2.47], [0.856, 1.058, 4.803], [4.843, 4.12, 3.459], [5.558, 8.74, 4.785], [7.658, 4.316, 4.247], [2.329, 6.1, 8.918], [8.119, 2.017, 9.281], [10.189, 7.798, 9.44]]}}, "run_times": ["a learned potential's quench at 7 K/ps in LAMMPS, 4 melts to a run, 4 runs (400 atoms): 4,468 to 5,013 s each on 4 vCPUs (AMD EPYC).", "a learned potential's quench of 6 small cells in LAMMPS (78 atoms): 268 s on 4 vCPUs (AMD EPYC).", "r²SCAN relaxation, 6 runs (78 to 83 atoms): 42 to 89 s each on 16 vCPUs (AMD EPYC, Intel Xeon).", "r²SCAN single point, 6 runs (78 to 83 atoms): 6 to 15 s each on 16 vCPUs (AMD EPYC, Intel Xeon).", "HSE06 single point, 6 runs (78 to 83 atoms): 21 to 27 s each on 16 vCPUs (AMD EPYC)."]}